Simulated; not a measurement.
{"formula": "Y2TaRu3", "space_group": "Cmmm", "property": "orbital make-up of the electronic states", "method": {"name": "r²SCAN, with Löwdin's projections of the states", "program": "our DFT code", "known_error": "In our tests on 61 crystals, our DFT code and VASP agreed within 0.05 eV on a centre and 1 point on a share nine times in ten, but another choice of orbitals often changes a share by 10 to 60% of itself, and typically moves a centre by 0.1 eV, or by 0.3 for an early metal's d and 0.7 for a metal's p."}, "notes": ["Our DFT code projects the states on free atoms' orbitals, made orthogonal by Löwdin's method, and our own script averages over energy, so counts and shares are approximate.", "A shell's centre is the mean energy of the middle 80% of its filled states, over all its element's atoms, and its marks are the means around their 10% and 90% points. Its count includes its share of the bonds, so a formally empty shell has one too.", "Energies are from the Fermi level, and states are counted down to −12 eV, or −17 for Y 4d and Ta 5d. A shell may have gaps between its marks, so its centre is a mean and needn't be a level. Weight in a distant band can pull a mark far out, and the centre too.", "Densities of states are of both spins, and are converged to about 5%, except beside narrow peaks and in dips. Those at the Fermi level are averaged over about 0.1 eV, so beside a steep edge they take in its tail.", "The rest of the states lies in shells that aren't named, such as most elements' outer s, or in no orbital, as between the atoms. Most metals' empty p shells aren't projected on, so their neighbours' counts and shares take in part of that weight.", "The d shell of Y is wide enough to take in part of the neighbours' states, so its weight in the filled states and at the Fermi level can be too high.", "These states are calculated without spin–orbit coupling, which would split Ta 5d."], "structure": {"cell": {"a": 4.65, "b": 13.951, "c": 6.72}, "sites": [["Y", "2a", 0, 0, 0], ["Y", "2d", 0, 0, 0.5], ["Y", "4i", 0, 0.3341, 0], ["Ta", "4j", 0, 0.3315, 0.5], ["Ru", "4l", 0, 0.5, 0.27], ["Ru", "8n", 0, 0.1738, 0.2767]], "relaxed_in": "r²SCAN", "starting_structure": "a guess, made by putting other elements into another crystal's structure, and relaxing or resizing it with learned potentials"}, "values": {"filled_shells": {"Y 4d": {"electrons_per_atom": 2.1, "centre_eV": -2.22, "lower_mark_eV": -3.9, "upper_mark_eV": -0.7}, "Ta 5d": {"electrons_per_atom": 3.6, "centre_eV": -2.9, "lower_mark_eV": -4.2, "upper_mark_eV": -1.0}, "Ru 4d": {"electrons_per_atom": 7.4, "centre_eV": -2.16, "lower_mark_eV": -3.7, "upper_mark_eV": -0.9}}, "states_at_the_fermi_level_per_eV_per_atom": 0.28, "mean_states_per_eV_per_atom_in_ranges_from_the_fermi_level": {"−1.5 to 0 eV": 1.08, "−0.3 to 0 eV": 0.33, "0 to 0.3 eV": 0.25, "0 to 1.5 eV": 0.59}, "shares_at_the_fermi_level_percent": {"Ru 4d": 45, "Y 4d": 19, "Ta 5d": 10, "the rest": 26}, "states_at_the_fermi_level_per_eV_per_atom_of_its_element": {"Y 4d": 0.16, "Ta 5d": 0.17, "Ru 4d": 0.25}}, "ground_state": {"method": "r²SCAN", "program": "our DFT code", "energy_above_hull_meV_per_atom": 0, "magnetic_order": "none"}, "notes_on_the_results": {"notes": ["Within 1.5 eV of the Fermi level the density of states, per eV and atom and averaged over about 0.1 eV, is highest (1.92) at −1.35 eV. Within 1.5 eV of the Fermi level it is lowest (0.23) at +0.35 eV."]}, "run_times": {"this_property": ["Our DFT code, r²SCAN single point with density of states (12 atoms, 384 k-points, 2,250-point k-mesh for the density of states): 51 s on 16 vCPUs (AMD EPYC)."]}}